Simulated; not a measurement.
{"material": "Cmcm YBO₃(100) on Cmcm BaPdS₂(110)", "family": "junctions of semiconductors and insulators", "design": {"substrate": "BaPdS2", "film": "YBO3", "fit": 1}, "method": "One abrupt interface between two stoichiometric slabs in vacuum, at 0 K, with the film strained to the substrate. Indices are on the axes of each space group's standard setting. Each crystal was relaxed beforehand in r²SCAN+rVV10 in VASP. The learned potential PET-MAD ranked its faces and endings, and with D3 chose the arrangement, and but for magnetic metals and some other magnets set the film's thinning and inner displacements and each slab's far face, which DFT holds as they are. r²SCAN+rVV10 in our DFT code (PAW, 480 eV, dipole correction) relaxed up to 6 Å on each side of the interface, and the same atoms of each slab alone, for up to three pairs of endings. The values are those of the pair with the highest work of separation less the cost of its two cuts, which is the potential's less what the bare slabs gain in DFT. That pair's bare film is then compared, by its shape, with a table, made once beforehand, of the substrates that this library's calculations relaxed for the same cut of its face. Here the most like of them lies clearly above the lowest in a cell that tiles this one, of those with no more paired anions. So the film is also started from that lowest slab, strained to fit, and relaxed and run in the same way as the search's. It ends 0.14 J/m² lower, so the work of separation, the film's bare levels and the dipole are that film's. The field that carries the film's band edges to the interface in the joined cell is still fitted with the search's own film. Band edges are those of the unstrained bulk crystals in HSE06, plus any spin–orbit shift, lined up by the atoms' potentials in each slab's middle, and followed to the interface along any field there. The spin–orbit shifts of BaPdS₂ and YBO₃ are from r²SCAN in VASP.", "check_against_measurements": {"summary": "The valence offsets were compared with published measurements on 103 pairs, whatever face was measured, and the conduction offsets on 40, many of them derived from measured gaps. They were 0.91 and 0.93 eV off (root mean square). Half of the valence offsets were within 0.38 eV, but 19 missed by over 1 eV, and the worst by 3.9 eV. Sorted afterwards, those with a face that is said to be made neutral by a partly filled plane, or with a warning of a field, did no better than predicting no change, and those with a gap of over 6 eV were about 1.2 eV off. The work and the dipole are unchecked. About a fifth of the library was added after this comparison: most of its magnets, ordered alloys and semimetals, every crystal of over 24 atoms, and those with Pr, Nd or a noble gas.", "properties": {"valence offset": {"bar": "missed, with a mean error in a change of 0.92 eV, against a bar of 0.35 and 1.76 for predicting no change", "least_change_taken_as_resolved": "0.95 eV"}, "conduction offset": {"bar": "missed, with a mean error in a change of 0.70 eV, against a bar of 0.35 and 1.42 for predicting no change", "least_change_taken_as_resolved": "0.95 eV"}}}, "known_limit": "Our DFT code often warns that a k-mesh, which is shifted off Γ, lacks the crystal's symmetry. For 107 bulk crystals with that warning, the HSE06 gaps were within 0.1 eV of VASP's. Its effect on the slabs is untested.", "warnings": ["Only those faces of YBO₃ that have small cells were tried, so it may have one of lower energy.", "Nothing tests how far the two crystals would react in time, or whether this interface could be grown. Other faces, endings or oxygen contents can give very different values."], "caution": "Some of these results are doubtful; see the notes after them.", "substrate": {"formula": "BaPdS2", "space_group": "Cmcm", "lattice_lengths_A": [6.777, 10.667, 5.605], "face": "(110)", "cells_in_the_ending": 1, "outer_planes_before_relaxing": "BaS, S at 1.2 Å, Pd₂ at 2.0 Å, S at 2.8 Å", "on_the_relaxed_bare_face": "each element's outermost atom lies at a depth of 0.0 Å for S, 0.2 Å for Ba and 1.9 Å for Pd", "hse06_gap_eV": 1.2, "r2scan_rvv10_gap_without_spin_orbit_coupling_eV": 0.33, "spin_orbit_coupling_included": true, "bare_ionisation_energy_eV": 4.14, "bare_electron_affinity_eV": 2.94}, "film": {"formula": "YBO3", "space_group": "Cmcm", "lattice_lengths_A": [11.308, 6.519, 8.816], "face": "(100)", "cells_in_the_ending": 1, "outer_planes_before_relaxing": "Y₂O₄, B₂O₂ at 0.7 Å, Y₂B₂O₆ at 2.0 Å", "on_the_relaxed_bare_face": "each element's outermost atom lies at a depth of 0.0 Å for O, 0.3 Å for Y and 0.3 Å for B", "note": "The lattice lengths are the unstrained crystal's, and the bare levels the strained film's.", "hse06_gap_eV": 7.12, "r2scan_rvv10_gap_without_spin_orbit_coupling_eV": 5.88, "spin_orbit_coupling_included": true, "bare_ionisation_energy_eV": 7.16, "bare_electron_affinity_eV": 0.04}, "fit": "2 cells of YBO₃(100) on 3 of BaPdS₂(110), with [010] along [1-10], in 106.2 Å² and 336 atoms; the film is strained by −3.1% and −4.6% in the plane and +3.4% along its normal", "values": {"valence_offset_eV": -2.09, "conduction_offset_eV": 3.83, "work_of_separation_J_per_m2": 1.21, "shortest_distance_across_A": 2.54, "interface_dipole_eV": 0.93, "alignment": "straddling (type I), with the lower conduction edge in BaPdS₂ and the higher valence edge in BaPdS₂"}, "standard_errors": {}, "definitions": {"valence_offset_eV": "The film's valence edge less the substrate's.", "conduction_offset_eV": "The film's conduction edge less the substrate's.", "work_of_separation_J_per_m2": "The energy to part the interface into two relaxed slabs, with the film still strained.", "shortest_distance_across_A": "The shortest distance between an atom of the substrate and one of the film.", "interface_dipole_eV": "How far joining raises the film's levels against the substrate's, from where a common vacuum level puts them."}, "search": ["the learned potential PET-MAD, with D3's dispersion, relaxed 32 placings, and has a work of separation of 1.43 J/m² for this one, against its own bare slabs", "BaPdS₂ ends, before relaxing and in one cell of its face, in BaS, S at 1.2 Å, Pd₂ at 2.0 Å, S at 2.8 Å", "YBO₃ ends, before relaxing and in one cell of its face, in Y₂O₄, B₂O₂ at 0.7 Å, Y₂B₂O₆ at 2.0 Å"], "other_endings": [], "bonding": "shortest distance across 2.54 Å (O–Ba, the film's atom first); contacts within 1.17 times their covalent radii and 0.7 Å of both atoms' shortest: O–Ba 5.6 per nm² at 2.54–2.74 Å, Y–S 5.6 per nm² at 2.68–3.27 Å, B–Ba 0.9 per nm² at 3.03 Å", "structure": {"cell_A": [[0.0, 6.319, 0.0], [-16.814, 0.0, 0.0], [0.0, 0.0, 60.48]], "symbols": "Ba S S Pd Pd S S Ba Ba S S Pd Pd S S Ba Ba S S Pd Pd S S Ba Ba S S Pd Pd S S Ba Ba S S Pd Pd S S Ba Ba S S Pd Pd S S Ba Ba S S Pd Pd S S Ba Ba S S Pd Pd S S Ba Ba S S Pd Pd S S Ba Ba S S Pd Pd S S Ba Ba S S Pd Pd S S Ba Ba S S Pd Pd S S Ba O O O O Y Y B B O O Y Y B B O O O O O O O O B B Y Y O O O O O O O O Y Y B B O O Y Y B B O O O O O O O O B B Y Y O O O O O O O O Y Y B B O O Y Y B B O O O O O O O O B B Y Y O O O O O O O O Y Y B B O O Y Y B B O O O O O O O O B B Y Y O O O O O O O O Y Y B B O O Y Y B B O O O O O O O O B B Y Y O O O O O O O O Y Y B B O O Y Y B B O O O O O O O O B B Y Y O O O O O O O O Y Y B B O O Y Y B B O O O O O O O O B B Y Y O O O O O O O O Y Y B B O O Y Y B B O O O O O O O O B B Y Y O O O O", "substrate_atoms": 96, "positions_from_the_learned_potential_A": [[-7.0, 1.13, 8.04], [-7.01, 4.35, 7.83], [-9.81, 6.27, 8.86], [-8.41, 4.51, 9.71], [-11.2, 4.5, 9.71], [-7.0, 2.8, 10.58], [-9.81, 4.59, 11.66], [-9.81, 1.38, 11.77], [-7.01, 4.12, 13.47], [-7.01, 0.94, 13.56], [-9.81, 2.68, 14.66], [-8.41, 0.95, 15.47], [-11.21, 0.95, 15.47], [-7.01, 5.54, 16.28], [-9.81, 0.96, 17.38], [-9.81, 4.1, 17.47], [-7.01, 0.49, 19.19], [-7.01, 3.63, 19.28], [-9.81, 5.36, 20.38], [-8.41, 3.63, 21.19], [-11.21, 3.63, 21.19], [-7.01, 1.9, 22.0], [-9.81, 3.64, 23.1], [-9.81, 0.46, 23.19], [-7.0, 3.13, 24.86], [-7.0, 6.24, 24.8], [-9.81, 1.75, 26.03], [-8.38, 6.27, 26.74], [-11.21, 0.03, 26.93], [-7.0, 4.56, 27.6], [-9.67, 0.02, 28.64], [-9.71, 3.19, 28.86], [-1.4, 1.13, 8.04], [-1.4, 4.35, 7.83], [-4.2, 6.27, 8.86], [-2.81, 4.51, 9.71], [-5.59, 4.5, 9.71], [-1.4, 2.8, 10.58], [-4.2, 4.59, 11.66], [-4.2, 1.38, 11.77], [-1.4, 4.12, 13.47], [-1.4, 0.94, 13.56], [-4.2, 2.68, 14.66], [-2.8, 0.95, 15.47], [-5.6, 0.95, 15.47], [-1.4, 5.54, 16.28], [-4.2, 0.96, 17.38], [-4.2, 4.1, 17.47], [-1.4, 0.49, 19.19], [-1.4, 3.63, 19.28], [-4.2, 5.36, 20.38], [-2.8, 3.63, 21.19], [-5.6, 3.63, 21.19], [-1.4, 1.9, 22.0], [-4.2, 3.64, 23.1], [-4.2, 0.46, 23.19], [-1.42, 3.16, 24.99], [-1.31, 6.28, 25.08], [-4.19, 1.75, 26.03], [-2.79, 0.04, 26.93], [-5.62, 6.26, 26.73], [-1.4, 4.81, 28.04], [-4.33, 0.02, 28.64], [-4.29, 3.19, 28.86], [-12.61, 1.13, 8.04], [-12.61, 4.35, 7.83], [-15.41, 6.27, 8.86], [-14.02, 4.51, 9.71], [-16.8, 4.5, 9.71], [-12.61, 2.8, 10.58], [-15.41, 4.59, 11.66], [-15.41, 1.38, 11.77], [-12.61, 4.12, 13.47], [-12.61, 0.94, 13.56], [-15.41, 2.68, 14.66], [-14.01, 0.95, 15.47], [0.0, 0.95, 15.47], [-12.61, 5.54, 16.28], [-15.41, 0.96, 17.38], [-15.41, 4.1, 17.47], [-12.61, 0.49, 19.19], [-12.61, 3.63, 19.28], [-15.41, 5.36, 20.38], [-14.01, 3.63, 21.19], [0.0, 3.63, 21.19], [-12.61, 1.9, 22.0], [-15.41, 3.64, 23.1], [-15.41, 0.46, 23.19], [-12.59, 3.16, 24.99], [-12.69, 6.28, 25.08], [-15.41, 1.8, 26.08], [-14.01, 0.13, 27.05], [-16.8, 0.13, 27.04], [-12.6, 4.81, 28.03], [-15.41, 0.3, 28.98], [-15.41, 3.4, 28.79], [-16.66, 0.94, 52.65], [-14.16, 0.94, 52.65], [-1.55, 5.05, 52.65], [-4.05, 5.04, 52.65], [-4.9, 2.99, 52.34], [-0.69, 3.0, 52.34], [-2.8, 4.78, 52.07], [-15.41, 1.2, 52.07], [-2.79, 3.24, 51.83], [-15.41, 2.75, 51.83], [-4.9, 6.15, 50.76], [-0.7, 6.15, 50.76], [-15.41, 3.5, 50.53], [-2.8, 2.49, 50.53], [-15.41, 0.6, 50.62], [-2.8, 5.38, 50.62], [-14.14, 4.16, 50.54], [-4.06, 1.83, 50.55], [-1.53, 1.83, 50.54], [-16.67, 4.16, 50.55], [-15.41, 2.65, 49.34], [-2.8, 3.34, 49.34], [-15.41, 1.14, 49.19], [-2.8, 4.84, 49.19], [-4.9, 2.99, 48.54], [-0.69, 2.99, 48.54], [-1.58, 5.18, 48.56], [-4.01, 5.18, 48.56], [-16.62, 0.8, 48.56], [-14.19, 0.8, 48.56], [-16.62, 3.96, 46.77], [-14.2, 3.98, 46.77], [-1.58, 2.03, 46.77], [-4.01, 2.01, 46.78], [-4.9, 6.15, 46.75], [-0.69, 6.15, 46.74], [-2.79, 1.66, 46.14], [-15.41, 4.33, 46.14], [-2.79, 0.18, 45.98], [-15.41, 5.81, 45.98], [-4.9, 2.99, 44.73], [-0.69, 2.99, 44.73], [-15.4, 0.32, 44.73], [-2.8, 5.67, 44.73], [-15.41, 3.75, 44.73], [-2.8, 2.24, 44.73], [-14.15, 1.0, 44.73], [-4.05, 4.99, 44.74], [-1.55, 4.99, 44.73], [-16.65, 0.99, 44.73], [-15.41, 5.81, 43.49], [-2.8, 0.18, 43.49], [-15.41, 4.33, 43.33], [-2.79, 1.66, 43.33], [-4.9, 6.15, 42.72], [-0.69, 6.15, 42.73], [-1.58, 2.03, 42.7], [-4.01, 2.01, 42.69], [-16.62, 3.96, 42.7], [-14.2, 3.98, 42.69], [-16.62, 0.8, 40.92], [-14.2, 0.82, 40.93], [-1.58, 5.19, 40.92], [-4.01, 5.17, 40.93], [-4.9, 2.99, 40.9], [-0.69, 2.99, 40.9], [-2.79, 4.81, 40.29], [-15.41, 1.17, 40.29], [-2.79, 3.34, 40.13], [-15.41, 2.65, 40.13], [-4.9, 6.15, 38.88], [-0.69, 6.15, 38.89], [-15.4, 3.48, 38.89], [-2.8, 2.51, 38.89], [-15.41, 0.59, 38.89], [-2.8, 5.4, 38.89], [-14.15, 4.16, 38.89], [-4.05, 1.83, 38.89], [-1.55, 1.83, 38.89], [-16.65, 4.15, 38.89], [-15.41, 2.65, 37.64], [-2.8, 3.34, 37.64], [-15.41, 1.17, 37.48], [-2.79, 4.82, 37.48], [-4.9, 2.99, 36.87], [-0.69, 2.99, 36.88], [-1.58, 5.19, 36.85], [-4.01, 5.17, 36.84], [-16.62, 0.8, 36.85], [-14.2, 0.82, 36.85], [-16.62, 3.98, 35.08], [-14.19, 3.98, 35.08], [-1.57, 2.01, 35.07], [-4.0, 2.02, 35.06], [-4.88, 6.16, 35.08], [-0.69, 6.15, 35.06], [-2.77, 1.67, 34.43], [-15.41, 4.33, 34.45], [-2.79, 0.17, 34.27], [-15.41, 5.84, 34.29], [-4.88, 3.0, 33.0], [-0.69, 3.0, 32.9], [-15.41, 0.34, 33.05], [-2.75, 5.66, 33.04], [-15.41, 3.76, 33.04], [-2.77, 2.23, 33.02], [-14.15, 1.0, 33.0], [-4.02, 5.0, 33.04], [-1.5, 5.01, 33.02], [-16.67, 1.0, 33.0], [-15.41, 5.84, 31.82], [-2.76, 0.13, 31.77], [-15.41, 4.37, 31.66], [-2.77, 1.64, 31.6], [-4.89, 6.17, 31.25], [-0.66, 6.18, 31.01], [-1.58, 1.97, 30.93], [-4.05, 1.97, 31.07], [-16.62, 4.03, 31.0], [-14.19, 4.03, 31.0], [-8.25, 0.94, 52.65], [-5.75, 0.94, 52.65], [-9.96, 5.05, 52.65], [-12.45, 5.04, 52.65], [-13.3, 2.99, 52.34], [-9.1, 3.0, 52.34], [-11.2, 4.78, 52.07], [-7.0, 1.2, 52.07], [-11.2, 3.24, 51.83], [-7.0, 2.75, 51.83], [-13.31, 6.15, 50.76], [-9.1, 6.15, 50.76], [-7.0, 3.5, 50.53], [-11.2, 2.49, 50.53], [-7.0, 0.6, 50.62], [-11.2, 5.38, 50.62], [-5.74, 4.16, 50.54], [-12.47, 1.83, 50.55], [-9.94, 1.83, 50.54], [-8.26, 4.16, 50.55], [-7.0, 2.65, 49.34], [-11.2, 3.34, 49.34], [-7.0, 1.14, 49.19], [-11.2, 4.84, 49.19], [-13.31, 2.99, 48.54], [-9.1, 2.99, 48.54], [-9.99, 5.18, 48.56], [-12.42, 5.18, 48.56], [-8.21, 0.8, 48.56], [-5.79, 0.8, 48.56], [-8.21, 3.96, 46.77], [-5.79, 3.98, 46.77], [-9.99, 2.03, 46.77], [-12.41, 2.01, 46.78], [-13.3, 6.15, 46.75], [-9.1, 6.15, 46.74], [-11.2, 1.66, 46.14], [-7.0, 4.33, 46.14], [-11.2, 0.18, 45.98], [-7.0, 5.81, 45.98], [-13.31, 2.99, 44.73], [-9.1, 2.99, 44.73], [-6.99, 0.32, 44.73], [-11.21, 5.67, 44.73], [-7.0, 3.75, 44.73], [-11.2, 2.24, 44.73], [-5.75, 1.0, 44.73], [-12.46, 4.99, 44.74], [-9.96, 4.99, 44.73], [-8.25, 0.99, 44.73], [-7.0, 5.81, 43.49], [-11.2, 0.18, 43.49], [-7.0, 4.33, 43.33], [-11.2, 1.66, 43.33], [-13.3, 6.15, 42.72], [-9.1, 6.15, 42.73], [-9.99, 2.03, 42.7], [-12.41, 2.01, 42.69], [-8.21, 3.96, 42.7], [-5.79, 3.98, 42.69], [-8.21, 0.8, 40.92], [-5.79, 0.82, 40.93], [-9.99, 5.19, 40.92], [-12.41, 5.17, 40.93], [-13.3, 2.99, 40.9], [-9.1, 2.99, 40.9], [-11.2, 4.81, 40.29], [-7.0, 1.17, 40.29], [-11.2, 3.34, 40.13], [-7.0, 2.65, 40.13], [-13.31, 6.15, 38.88], [-9.1, 6.15, 38.89], [-6.99, 3.48, 38.89], [-11.21, 2.51, 38.89], [-7.0, 0.59, 38.89], [-11.2, 5.4, 38.89], [-5.75, 4.16, 38.89], [-12.46, 1.83, 38.89], [-9.96, 1.83, 38.89], [-8.25, 4.15, 38.89], [-7.0, 2.65, 37.64], [-11.2, 3.34, 37.64], [-7.0, 1.17, 37.48], [-11.2, 4.82, 37.48], [-13.3, 2.99, 36.87], [-9.1, 2.99, 36.88], [-9.99, 5.19, 36.85], [-12.41, 5.17, 36.84], [-8.21, 0.8, 36.85], [-5.79, 0.82, 36.85], [-8.22, 3.96, 35.06], [-5.78, 3.96, 35.05], [-10.0, 2.02, 35.06], [-12.43, 2.01, 35.07], [-13.31, 6.15, 35.06], [-9.12, 6.16, 35.07], [-11.23, 1.67, 34.43], [-7.0, 4.32, 34.42], [-11.21, 0.17, 34.27], [-7.0, 5.8, 34.29], [-13.31, 3.0, 32.89], [-9.12, 3.0, 33.0], [-7.0, 0.33, 33.09], [-11.25, 5.66, 33.04], [-7.0, 3.76, 33.0], [-11.23, 2.23, 33.03], [-5.75, 1.0, 33.08], [-12.5, 5.01, 33.02], [-9.98, 5.0, 33.04], [-8.25, 1.0, 33.08], [-7.0, 5.87, 31.8], [-11.24, 0.13, 31.77], [-7.0, 4.34, 31.57], [-11.23, 1.64, 31.6], [-13.34, 6.18, 31.02], [-9.11, 6.17, 31.25], [-9.95, 1.98, 31.07], [-12.42, 1.97, 30.94], [-8.25, 4.04, 30.98], [-5.75, 4.04, 30.98]], "relaxed_positions_A": [[-7.0, 1.13, 8.04], [-7.01, 4.35, 7.83], [-9.81, 6.27, 8.86], [-8.41, 4.51, 9.71], [-11.2, 4.5, 9.71], [-7.0, 2.8, 10.58], [-9.81, 4.59, 11.66], [-9.81, 1.38, 11.77], [-7.01, 4.12, 13.47], [-7.01, 0.94, 13.56], [-9.81, 2.68, 14.66], [-8.41, 0.95, 15.47], [-11.21, 0.95, 15.47], [-7.01, 5.54, 16.28], [-9.81, 0.96, 17.38], [-9.81, 4.1, 17.47], [-7.01, 0.49, 19.19], [-7.01, 3.63, 19.28], [-9.81, 5.36, 20.38], [-8.41, 3.63, 21.19], [-11.21, 3.63, 21.19], [-7.01, 1.9, 22.0], [-9.81, 3.64, 23.1], [-9.81, 0.46, 23.19], [-7.0, 3.11, 24.86], [-7.0, 6.22, 24.79], [-9.81, 1.73, 26.02], [-8.39, 6.22, 26.71], [-11.21, 0.07, 26.97], [-7.0, 4.54, 27.59], [-9.63, -0.01, 28.63], [-9.74, 3.17, 28.86], [-1.4, 1.13, 8.04], [-1.4, 4.35, 7.83], [-4.2, 6.27, 8.86], [-2.81, 4.51, 9.71], [-5.59, 4.5, 9.71], [-1.4, 2.8, 10.58], [-4.2, 4.59, 11.66], [-4.2, 1.38, 11.77], [-1.4, 4.12, 13.47], [-1.4, 0.94, 13.56], [-4.2, 2.68, 14.66], [-2.8, 0.95, 15.47], [-5.6, 0.95, 15.47], [-1.4, 5.54, 16.28], [-4.2, 0.96, 17.38], [-4.2, 4.1, 17.47], [-1.4, 0.49, 19.19], [-1.4, 3.63, 19.28], [-4.2, 5.36, 20.38], [-2.8, 3.63, 21.19], [-5.6, 3.63, 21.19], [-1.4, 1.9, 22.0], [-4.2, 3.64, 23.1], [-4.2, 0.46, 23.19], [-1.43, 3.18, 24.98], [-1.3, 6.31, 25.14], [-4.2, 1.73, 26.02], [-2.8, 0.07, 26.97], [-5.62, 6.22, 26.71], [-1.4, 4.89, 28.12], [-4.38, -0.01, 28.63], [-4.27, 3.17, 28.86], [-12.61, 1.13, 8.04], [-12.61, 4.35, 7.83], [-15.41, 6.27, 8.86], [-14.02, 4.51, 9.71], [-16.8, 4.5, 9.71], [-12.61, 2.8, 10.58], [-15.41, 4.59, 11.66], [-15.41, 1.38, 11.77], [-12.61, 4.12, 13.47], [-12.61, 0.94, 13.56], [-15.41, 2.68, 14.66], [-14.01, 0.95, 15.47], [0.0, 0.95, 15.47], [-12.61, 5.54, 16.28], [-15.41, 0.96, 17.38], [-15.41, 4.1, 17.47], [-12.61, 0.49, 19.19], [-12.61, 3.63, 19.28], [-15.41, 5.36, 20.38], [-14.01, 3.63, 21.19], [0.0, 3.63, 21.19], [-12.61, 1.9, 22.0], [-15.41, 3.64, 23.1], [-15.41, 0.46, 23.19], [-12.58, 3.18, 24.98], [-12.71, 6.31, 25.14], [-15.41, 1.79, 26.08], [-14.01, 0.18, 27.09], [-16.81, 0.18, 27.09], [-12.6, 4.89, 28.12], [-15.41, 0.36, 29.02], [-15.41, 3.45, 28.78], [-16.66, 0.93, 52.66], [-14.16, 0.93, 52.66], [-1.55, 5.04, 52.66], [-4.05, 5.03, 52.66], [-4.9, 2.98, 52.35], [-0.69, 2.98, 52.35], [-2.8, 4.77, 52.08], [-15.41, 1.19, 52.08], [-2.8, 3.23, 51.85], [-15.41, 2.74, 51.85], [-4.9, 6.14, 50.77], [-0.7, 6.14, 50.78], [-15.41, 3.48, 50.54], [-2.8, 2.48, 50.54], [-15.41, 0.59, 50.64], [-2.8, 5.37, 50.64], [-14.14, 4.14, 50.56], [-4.06, 1.82, 50.56], [-1.53, 1.82, 50.56], [-16.67, 4.15, 50.56], [-15.41, 2.64, 49.35], [-2.8, 3.32, 49.35], [-15.41, 1.13, 49.2], [-2.8, 4.83, 49.2], [-4.9, 2.98, 48.55], [-0.7, 2.98, 48.55], [-1.58, 5.17, 48.57], [-4.01, 5.17, 48.57], [-16.62, 0.79, 48.57], [-14.2, 0.79, 48.57], [-16.62, 3.95, 46.79], [-14.2, 3.97, 46.79], [-1.58, 2.02, 46.78], [-4.01, 2.0, 46.79], [-4.9, 6.14, 46.76], [-0.7, 6.14, 46.76], [-2.79, 1.64, 46.15], [-15.41, 4.32, 46.15], [-2.8, 0.17, 46.0], [-15.41, 5.8, 46.0], [-4.9, 2.98, 44.75], [-0.69, 2.98, 44.75], [-15.4, 0.31, 44.75], [-2.8, 5.66, 44.75], [-15.41, 3.74, 44.75], [-2.8, 2.23, 44.75], [-14.15, 0.99, 44.75], [-4.05, 4.98, 44.75], [-1.55, 4.98, 44.75], [-16.66, 0.98, 44.75], [-15.41, 5.8, 43.5], [-2.8, 0.17, 43.5], [-15.41, 4.32, 43.34], [-2.79, 1.64, 43.34], [-4.9, 6.14, 42.73], [-0.7, 6.14, 42.74], [-1.58, 2.02, 42.71], [-4.01, 2.0, 42.71], [-16.62, 3.95, 42.71], [-14.2, 3.97, 42.71], [-16.62, 0.79, 40.94], [-14.2, 0.81, 40.94], [-1.58, 5.18, 40.94], [-4.01, 5.15, 40.94], [-4.9, 2.98, 40.91], [-0.7, 2.98, 40.91], [-2.79, 4.8, 40.31], [-15.41, 1.16, 40.3], [-2.8, 3.33, 40.15], [-15.41, 2.64, 40.15], [-4.9, 6.14, 38.9], [-0.69, 6.14, 38.9], [-15.4, 3.47, 38.9], [-2.8, 2.5, 38.9], [-15.41, 0.58, 38.9], [-2.8, 5.38, 38.9], [-14.15, 4.15, 38.9], [-4.05, 1.82, 38.9], [-1.55, 1.82, 38.9], [-16.66, 4.14, 38.9], [-15.41, 2.64, 37.65], [-2.8, 3.33, 37.65], [-15.41, 1.16, 37.49], [-2.79, 4.8, 37.5], [-4.9, 2.98, 36.89], [-0.7, 2.98, 36.89], [-1.58, 5.17, 36.86], [-4.01, 5.16, 36.86], [-16.62, 0.79, 36.86], [-14.2, 0.81, 36.86], [-16.62, 3.97, 35.1], [-14.19, 3.97, 35.1], [-1.57, 2.0, 35.09], [-4.0, 2.01, 35.08], [-4.88, 6.14, 35.08], [-0.69, 6.14, 35.07], [-2.78, 1.66, 34.45], [-15.41, 4.31, 34.47], [-2.79, 0.16, 34.29], [-15.41, 5.82, 34.31], [-4.89, 2.99, 33.01], [-0.69, 2.98, 32.91], [-15.41, 0.32, 33.08], [-2.75, 5.66, 33.06], [-15.41, 3.74, 33.06], [-2.78, 2.22, 33.05], [-14.15, 0.99, 33.03], [-4.02, 4.98, 33.05], [-1.51, 4.99, 33.04], [-16.67, 0.99, 33.03], [-15.41, 5.82, 31.85], [-2.76, 0.12, 31.78], [-15.41, 4.35, 31.68], [-2.77, 1.63, 31.62], [-4.89, 6.16, 31.26], [-0.65, 6.17, 31.04], [-1.58, 1.96, 30.96], [-4.05, 1.97, 31.09], [-16.62, 4.02, 31.02], [-14.19, 4.02, 31.02], [-8.25, 0.93, 52.66], [-5.75, 0.93, 52.66], [-9.96, 5.04, 52.66], [-12.46, 5.03, 52.66], [-13.31, 2.98, 52.35], [-9.1, 2.98, 52.35], [-11.21, 4.77, 52.08], [-7.0, 1.19, 52.08], [-11.2, 3.23, 51.85], [-7.0, 2.74, 51.85], [-13.31, 6.14, 50.77], [-9.1, 6.14, 50.78], [-7.0, 3.48, 50.54], [-11.2, 2.48, 50.54], [-7.0, 0.59, 50.64], [-11.2, 5.37, 50.64], [-5.74, 4.14, 50.56], [-12.47, 1.82, 50.56], [-9.94, 1.82, 50.56], [-8.26, 4.15, 50.56], [-7.0, 2.64, 49.35], [-11.21, 3.32, 49.35], [-7.0, 1.13, 49.2], [-11.2, 4.83, 49.2], [-13.31, 2.98, 48.55], [-9.1, 2.98, 48.55], [-9.99, 5.17, 48.57], [-12.42, 5.17, 48.57], [-8.21, 0.79, 48.57], [-5.79, 0.79, 48.57], [-8.21, 3.95, 46.79], [-5.79, 3.97, 46.79], [-9.99, 2.02, 46.78], [-12.41, 2.0, 46.79], [-13.31, 6.14, 46.76], [-9.1, 6.14, 46.76], [-11.2, 1.64, 46.15], [-7.0, 4.32, 46.15], [-11.2, 0.17, 46.0], [-7.0, 5.8, 46.0], [-13.31, 2.98, 44.75], [-9.1, 2.98, 44.75], [-7.0, 0.31, 44.75], [-11.21, 5.66, 44.75], [-7.0, 3.74, 44.75], [-11.21, 2.23, 44.75], [-5.75, 0.99, 44.75], [-12.46, 4.98, 44.75], [-9.96, 4.98, 44.75], [-8.25, 0.98, 44.75], [-7.0, 5.8, 43.5], [-11.2, 0.17, 43.5], [-7.0, 4.32, 43.34], [-11.2, 1.64, 43.34], [-13.3, 6.14, 42.73], [-9.1, 6.14, 42.74], [-9.99, 2.02, 42.71], [-12.41, 2.0, 42.71], [-8.21, 3.95, 42.71], [-5.79, 3.97, 42.71], [-8.21, 0.79, 40.94], [-5.79, 0.81, 40.94], [-9.99, 5.18, 40.94], [-12.41, 5.15, 40.94], [-13.31, 2.98, 40.91], [-9.1, 2.98, 40.91], [-11.2, 4.8, 40.31], [-7.0, 1.16, 40.3], [-11.2, 3.33, 40.15], [-7.0, 2.64, 40.15], [-13.31, 6.14, 38.9], [-9.1, 6.14, 38.9], [-7.0, 3.47, 38.9], [-11.21, 2.5, 38.9], [-7.0, 0.58, 38.9], [-11.21, 5.38, 38.9], [-5.75, 4.15, 38.9], [-12.46, 1.82, 38.9], [-9.96, 1.82, 38.9], [-8.25, 4.14, 38.9], [-7.0, 2.64, 37.65], [-11.2, 3.33, 37.65], [-7.0, 1.16, 37.49], [-11.2, 4.8, 37.5], [-13.3, 2.98, 36.89], [-9.1, 2.98, 36.89], [-9.99, 5.17, 36.86], [-12.41, 5.16, 36.86], [-8.21, 0.79, 36.86], [-5.79, 0.81, 36.86], [-8.22, 3.95, 35.07], [-5.79, 3.95, 35.07], [-10.0, 2.01, 35.08], [-12.43, 2.0, 35.09], [-13.31, 6.14, 35.07], [-9.12, 6.14, 35.08], [-11.22, 1.66, 34.45], [-7.0, 4.3, 34.44], [-11.21, 0.16, 34.29], [-7.0, 5.79, 34.31], [-13.31, 2.98, 32.91], [-9.11, 2.99, 33.01], [-7.0, 0.31, 33.1], [-11.25, 5.66, 33.06], [-7.0, 3.74, 33.02], [-11.22, 2.22, 33.05], [-5.75, 0.99, 33.1], [-12.5, 4.99, 33.04], [-9.98, 4.98, 33.05], [-8.25, 0.99, 33.1], [-7.0, 5.85, 31.82], [-11.24, 0.12, 31.78], [-7.0, 4.33, 31.58], [-11.23, 1.63, 31.62], [-13.35, 6.17, 31.04], [-9.11, 6.16, 31.26], [-9.95, 1.97, 31.09], [-12.42, 1.96, 30.96], [-8.25, 4.03, 30.99], [-5.75, 4.03, 30.99]], "largest_force_eV_per_A": 0.077}, "notes_on_the_results": {"warnings": ["In the slab of YBO₃, the elements' potentials have shifted from the bulk's by amounts that differ by 0.47 eV, and their mean places its edges.", "Alone, the slab of YBO₃ has rearranged, moving an atom of O by 1.5 Å. Its bare levels are that slab's, and the work is measured against it.", "The joined cell is the search's own, and wasn't started again from the lower bare film, so it may not be the lowest. A lower one would have a higher work, and could have another line-up and dipole.", "The comparison with measurements had each search's own bare slabs and joined cell, so it doesn't test a work that is found this way."]}, "run_times": ["structure search with the learned potential PET-MAD and D3 (336 atoms): 835 s on 16 vCPUs (Intel Xeon).", "r²SCAN+rVV10 potentials and edges of a bulk crystal in our DFT code, 2 runs (8 to 30 atoms): 9 to 10 s each on 16 vCPUs (Intel Xeon).", "HSE06 band edges of a bulk crystal in our DFT code (8 atoms): 12 s on 16 vCPUs (AMD EPYC).", "HSE06 band edges of a bulk crystal in our DFT code (30 atoms): 8 s on 60 vCPUs (AMD EPYC).", "r²SCAN+rVV10 relaxation of a slab in our DFT code (336 atoms): 2,437 s on 60 vCPUs (Intel Xeon).", "r²SCAN+rVV10 single point of a slab in our DFT code (336 atoms): 542 s on 60 vCPUs (Intel Xeon).", "r²SCAN+rVV10 relaxation of a slab in our DFT code, 2 runs (96 to 240 atoms): 302 to 325 s each on 16 vCPUs (Intel Xeon).", "r²SCAN+rVV10 single point of a slab in our DFT code, 2 runs (96 to 240 atoms): 98 to 231 s each on 16 vCPUs (Intel Xeon).", "r²SCAN+rVV10 relaxation of the film that starts from the table's slab in our DFT code (240 atoms): 987 s on 16 vCPUs (Intel Xeon).", "r²SCAN+rVV10 single point of the film that starts from the table's slab in our DFT code (240 atoms): 285 s on 16 vCPUs (Intel Xeon).", "HSE06 band edges of BaPdS₂, at listed points and over the zone, in our DFT code (8 atoms): 16 s on 16 vCPUs (AMD EPYC).", "HSE06 band edges of YBO₃, at listed points and over the zone, in our DFT code (30 atoms): 26 s on 16 vCPUs (AMD EPYC)."]}